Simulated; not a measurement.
{"formula": "Ti2RhIr", "space_group": "Cmcm", "property": "orbital make-up of the electronic states", "method": {"name": "r²SCAN, with Löwdin's projections of the states", "program": "our DFT code", "known_error": "In our tests on 61 crystals, our DFT code and VASP agreed within 0.05 eV on a centre and 1 point on a share nine times in ten, but another choice of orbitals often changes a share by 10 to 60% of itself, and typically moves a centre by 0.1 eV, or by 0.3 for an early metal's d and 0.7 for a metal's p."}, "notes": ["Our DFT code projects the states on free atoms' orbitals, made orthogonal by Löwdin's method, and our own script averages over energy, so counts and shares are approximate.", "A shell's centre is the mean energy of the middle 80% of its filled states, over all its element's atoms, and its marks are the means around their 10% and 90% points. Its count includes its share of the bonds, so a formally empty shell has one too.", "Energies are from the Fermi level, and states are counted down to −12 eV, or −17 for Ti 3d. A shell may have gaps between its marks, so its centre is a mean and needn't be a level. Weight in a distant band can pull a mark far out, and the centre too.", "Densities of states are of both spins, and are converged to about 5%, except beside narrow peaks and in dips. Those at the Fermi level are averaged over about 0.1 eV, so beside a steep edge they take in its tail.", "The rest of the states lies in shells that aren't named, such as most elements' outer s, or in no orbital, as between the atoms. Most metals' empty p shells aren't projected on, so their neighbours' counts and shares take in part of that weight.", "These states are calculated without spin–orbit coupling, which would split Ir 5d."], "values": {"filled_shells": {"Ti 3d": {"electrons_per_atom": 2.8, "centre_eV": -2.87, "lower_mark_eV": -5.1, "upper_mark_eV": -0.6}, "Rh 4d": {"electrons_per_atom": 8.3, "centre_eV": -3.49, "lower_mark_eV": -5.1, "upper_mark_eV": -1.8}, "Ir 5d": {"electrons_per_atom": 8.0, "centre_eV": -3.74, "lower_mark_eV": -5.1, "upper_mark_eV": -2.2}}, "states_at_the_fermi_level_per_eV_per_atom": 0.42, "mean_states_per_eV_per_atom_in_ranges_from_the_fermi_level": {"−1.5 to 0 eV": 0.5, "−0.3 to 0 eV": 0.31, "0 to 0.3 eV": 0.6, "0 to 1.5 eV": 1.39}, "shares_at_the_fermi_level_percent": {"Ti 3d": 60, "Rh 4d": 18, "Ir 5d": 7, "the rest": 15}, "states_at_the_fermi_level_per_eV_per_atom_of_its_element": {"Ti 3d": 0.5, "Rh 4d": 0.3, "Ir 5d": 0.12}}, "structure": {"cell": {"a": 3.034, "b": 18.934, "c": 4.246}, "sites": [["Ti", "4c", 0, 0.0594, 0.25], ["Ti", "4c", 0, 0.8024, 0.25], ["Rh", "4c", 0, 0.4436, 0.25], ["Ir", "4c", 0, 0.6681, 0.25]], "relaxed_in": "r²SCAN", "starting_structure": "a guess, made by putting other elements into another crystal's structure, and relaxing or resizing it with learned potentials"}, "ground_state": {"method": "r²SCAN", "program": "our DFT code", "energy_above_hull_meV_per_atom": 0, "magnetic_order": "none"}, "notes_on_the_results": {"notes": ["Within 1.5 eV of the Fermi level the density of states, per eV and atom and averaged over about 0.1 eV, is highest (1.76) at +0.90 eV. Within 1.5 eV of the Fermi level it is lowest (0.27) at −0.20 eV."]}, "run_times": {"this_property": ["Our DFT code, r²SCAN single point with density of states (8 atoms, 1,296 k-points, 7,744-point k-mesh for the density of states): 37 s on 16 vCPUs (AMD EPYC)."]}}